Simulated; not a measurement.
{"series": "Nb clusters on monolayer WS₂", "what_changes": "the number of atoms", "about": "These values are gathered from the members' own records, and the series may have further members that aren't given here. A pair of members is compared in the methods that have both. The methods disagree on it if two put it in opposite orders, each by more than any stated margin, and it's otherwise too close to tell if one is within that margin. Signs are counted likewise. A percentage is null where the mean size is within the margin. Agreement between methods doesn't show that they're right.", "quantities": [{"quantity": "heaped less flat, for the whole cluster (positive if flat is lower), in eV", "methods_and_checks": ["Slab DFT in our DFT code, on the lowest flat and heaped clusters that a search with learned potentials and DFT found. Each semilocal method relaxed those, and any hybrid's or VASP's values are single points. A positive binding is a gain. One that breaks or much stretches a bond of the slab counts as reacted, and is used only where no other was found, or where most clusters react. A cluster is heaped if an atom sits on top of others, or stands over 1.2 Å above one and clearly further from the slab, so an upright one counts. Any other is called flat, and can be tilted, puckered or even three-dimensional. Either may be a saddle. This method missed our own marks against measurements. In r²SCAN+rVV10, dimers' binding on metals had a median error of 47% (0.09 eV; always guessing the measured median gives 34%), too strong in 6 of 14, with the right sign in 10 of 11 changes over 0.1 eV. Lone atoms' binding, nearly all on metals, had a median error of 26% (0.53 eV; always guessing the measured median gives 15%), too strong in 21 of 26, with the right sign in 48 of 62 changes over 0.1 eV. Whether the flat cluster of six is the lower gave the observed wetting in 50 of 59 pairs, and wrongly said 'wets' in 9 and 'does not wet' in 0, while guessing that metals alone are wetted gets 50. No nitride, silica or passivated face was among these. The search can miss a form's lowest cluster, and the slab, its mesh or a sheet's cell can be too small. A search of twice the effort from another seed, on 25 random pairs whose surface mostly stays intact, ended over 0.1 eV lower for 8 of 129 structures and as much higher for 1 (by at most 1.2 eV, or 11% of that one's binding against free atoms). It found 6 forms that the first hadn't, and missed 3. With a denser mesh (and a metal one layer thicker) or a wider sheet, the binding per atom of 12 clusters of four against free atoms moved by at most 0.09 eV (2%). Heaped less flat moved by at most 0.11 eV (10% of its mean size), but for one case whose new search missed the lowest heap, by 2.0 eV."], "members": [{"member": "2 atoms", "note": "Its own record lists doubts.", "r²SCAN+rVV10": 1.07, "PBEsol": 1.42, "rev-vdW-DF2": 1.11, "HSE06+D3(BJ)": 1.24}, {"member": "3 atoms", "note": "Its own record lists doubts.", "r²SCAN+rVV10": 1.45}, {"member": "4 atoms", "note": "Its own record lists doubts.", "r²SCAN+rVV10": -0.8, "PBEsol": -0.89, "rev-vdW-DF2": -0.66, "HSE06+D3(BJ)": -0.91, "r²SCAN+rVV10 in VASP": -0.77}, {"member": "5 atoms", "note": "Its flat form's atoms differ in height by 0.9 Å, so that form isn't a level layer. Its own record lists doubts.", "r²SCAN+rVV10": -1.63, "PBEsol": -1.62, "rev-vdW-DF2": -1.58}, {"member": "6 atoms", "note": "Its own record lists doubts.", "r²SCAN+rVV10": -2.77, "PBEsol": -2.88, "rev-vdW-DF2": -2.57, "HSE06+D3(BJ)": -2.6}], "agreement": {"margin": 0.05, "all methods": {"on_each_member's_sign": {"agree": 4, "disagree": 0}, "on_each_pair's_order": {"agree": 6, "disagree": 0}}, "PBEsol against r²SCAN+rVV10": {"on_each_member's_sign": {"agree": 4, "disagree": 0}, "on_each_pair's_order": {"agree": 6, "disagree": 0}, "mean_difference": 0.04, "mean_absolute_difference_as_percent_of_the_mean_size": 8.9, "mean_absolute_difference_in_changes_between_members_as_percent_of_their_mean_size": 12.0}, "rev-vdW-DF2 against r²SCAN+rVV10": {"on_each_member's_sign": {"agree": 4, "disagree": 0}, "on_each_pair's_order": {"agree": 6, "disagree": 0}, "mean_difference": 0.108, "mean_absolute_difference_as_percent_of_the_mean_size": 6.9, "mean_absolute_difference_in_changes_between_members_as_percent_of_their_mean_size": 4.6}, "HSE06+D3(BJ) against r²SCAN+rVV10": {"on_each_member's_sign": {"agree": 3, "disagree": 0}, "on_each_pair's_order": {"agree": 3, "disagree": 0}, "mean_difference": 0.0767, "mean_absolute_difference_as_percent_of_the_mean_size": 9.7, "mean_absolute_difference_in_changes_between_members_as_percent_of_their_mean_size": 7.3}}}, {"quantity": "binding of the last atom, against a lone adatom, in eV", "methods_and_checks": ["Slab DFT in our DFT code, on the lowest flat and heaped clusters that a search with learned potentials and DFT found. Each semilocal method relaxed those, and any hybrid's or VASP's values are single points. A positive binding is a gain. One that breaks or much stretches a bond of the slab counts as reacted, and is used only where no other was found, or where most clusters react. A cluster is heaped if an atom sits on top of others, or stands over 1.2 Å above one and clearly further from the slab, so an upright one counts. Any other is called flat, and can be tilted, puckered or even three-dimensional. Either may be a saddle. This method missed our own marks against measurements. In r²SCAN+rVV10, dimers' binding on metals had a median error of 47% (0.09 eV; always guessing the measured median gives 34%), too strong in 6 of 14, with the right sign in 10 of 11 changes over 0.1 eV. Lone atoms' binding, nearly all on metals, had a median error of 26% (0.53 eV; always guessing the measured median gives 15%), too strong in 21 of 26, with the right sign in 48 of 62 changes over 0.1 eV. Whether the flat cluster of six is the lower gave the observed wetting in 50 of 59 pairs, and wrongly said 'wets' in 9 and 'does not wet' in 0, while guessing that metals alone are wetted gets 50. No nitride, silica or passivated face was among these. The search can miss a form's lowest cluster, and the slab, its mesh or a sheet's cell can be too small. A search of twice the effort from another seed, on 25 random pairs whose surface mostly stays intact, ended over 0.1 eV lower for 8 of 129 structures and as much higher for 1 (by at most 1.2 eV, or 11% of that one's binding against free atoms). It found 6 forms that the first hadn't, and missed 3. With a denser mesh (and a metal one layer thicker) or a wider sheet, the binding per atom of 12 clusters of four against free atoms moved by at most 0.09 eV (2%). Heaped less flat moved by at most 0.11 eV (10% of its mean size), but for one case whose new search missed the lowest heap, by 2.0 eV."], "members": [{"member": "2 atoms", "note": "Its own record lists doubts.", "r²SCAN+rVV10": 2.07, "PBEsol": 2.87, "HSE06+D3(BJ)": 2.01}, {"member": "3 atoms", "note": "Its own record lists doubts.", "r²SCAN+rVV10": 3.04, "PBEsol": 3.45}, {"member": "4 atoms", "note": "Its own record lists doubts.", "r²SCAN+rVV10": 2.77, "PBEsol": 3.0}, {"member": "5 atoms", "note": "Its flat form's atoms differ in height by 0.9 Å, so that form isn't a level layer. Its own record lists doubts.", "r²SCAN+rVV10": 3.03, "PBEsol": 3.47}, {"member": "6 atoms", "note": "Its own record lists doubts.", "r²SCAN+rVV10": 3.52, "PBEsol": 3.77}]}, {"quantity": "energy per atom over the bulk metal, in eV", "methods_and_checks": ["Slab DFT in our DFT code, on the lowest flat and heaped clusters that a search with learned potentials and DFT found. Each semilocal method relaxed those, and any hybrid's or VASP's values are single points. A positive binding is a gain. One that breaks or much stretches a bond of the slab counts as reacted, and is used only where no other was found, or where most clusters react. A cluster is heaped if an atom sits on top of others, or stands over 1.2 Å above one and clearly further from the slab, so an upright one counts. Any other is called flat, and can be tilted, puckered or even three-dimensional. Either may be a saddle. This method missed our own marks against measurements. In r²SCAN+rVV10, dimers' binding on metals had a median error of 47% (0.09 eV; always guessing the measured median gives 34%), too strong in 6 of 14, with the right sign in 10 of 11 changes over 0.1 eV. Lone atoms' binding, nearly all on metals, had a median error of 26% (0.53 eV; always guessing the measured median gives 15%), too strong in 21 of 26, with the right sign in 48 of 62 changes over 0.1 eV. Whether the flat cluster of six is the lower gave the observed wetting in 50 of 59 pairs, and wrongly said 'wets' in 9 and 'does not wet' in 0, while guessing that metals alone are wetted gets 50. No nitride, silica or passivated face was among these. The search can miss a form's lowest cluster, and the slab, its mesh or a sheet's cell can be too small. A search of twice the effort from another seed, on 25 random pairs whose surface mostly stays intact, ended over 0.1 eV lower for 8 of 129 structures and as much higher for 1 (by at most 1.2 eV, or 11% of that one's binding against free atoms). It found 6 forms that the first hadn't, and missed 3. With a denser mesh (and a metal one layer thicker) or a wider sheet, the binding per atom of 12 clusters of four against free atoms moved by at most 0.09 eV (2%). Heaped less flat moved by at most 0.11 eV (10% of its mean size), but for one case whose new search missed the lowest heap, by 2.0 eV."], "members": [{"member": "2 atoms", "note": "Its own record lists doubts.", "r²SCAN+rVV10": 3.68, "PBEsol": 3.59, "rev-vdW-DF2": 3.55}, {"member": "3 atoms", "note": "Its own record lists doubts.", "PBEsol": 2.92, "rev-vdW-DF2": 2.91}, {"member": "4 atoms", "note": "Its own record lists doubts.", "r²SCAN+rVV10": 2.74, "PBEsol": 2.69, "rev-vdW-DF2": 2.66}, {"member": "5 atoms", "note": "Its flat form's atoms differ in height by 0.9 Å, so that form isn't a level layer. Its own record lists doubts.", "r²SCAN+rVV10": 2.53, "PBEsol": 2.46, "rev-vdW-DF2": 2.42}, {"member": "6 atoms", "note": "Its own record lists doubts.", "r²SCAN+rVV10": 2.31, "PBEsol": 2.26, "rev-vdW-DF2": 2.21}]}]}